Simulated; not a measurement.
{"property": "local vibrational modes of a defect", "host": "α-Al₂O₃", "formula": "Al2O3", "defect": "N on a site of O paired with Zr on a site of Al", "symbol": "N_O–Zr_Al", "charge": "-1", "space_group_of_the_host": "R-3c", "series": ["Local modes of N on a site of O paired with another defect, in α-Al₂O₃", "Local modes of N_O–Zr_Al in α-Al₂O₃, by charge", "Local modes of N_O–Zr_Al(-1) across hosts"], "method": "Every value is calculated by DFT, and not measured, in the plane-wave PAW program VASP 6.6.1, and is in the meta-GGA r²SCAN unless it's under another method's name. The cell has 80 sites, on the lattice of r²SCAN in our DFT code, with one mean-value k-point, a cutoff of 500 eV and the PAW files Al, N_GW_new, O_GW_new and Zr_sv_GW. Its charge has a uniform background, and its forces no correction for that. Each run began with a rough one in PBEsol, from neutral atoms, whose mismatch in charge can set off a BRMIX warning there. The form and spin that it starts from were the lowest at this charge in HSE06, in a search of many sites, shapes and spins in our DFT code, on an earlier build, in which this charge is stable for some Fermi levels. That leaves out states whose carrier spreads into the host's bands. Such a search misses a lower form in about 4% of cases. r²SCAN relaxed that start, and moved the light atom (N#1) by ±0.02 Å along three axes. The other force constants began as the perfect supercell's in r²SCAN, with guessed springs for new bonds. Those that a local mode needs were then calculated, by further moves along it, until at least 95% of it lay along calculated moves. That analysis is by our own code. To compare methods, the screened hybrid HSE06 and the GGAs PBEsol and RPBE were each set to relax the defect in that cell, and to move it there along the highest of those modes, up to three (only the highest of a degenerate set), allowing for a small change in their shape. All keep that one lattice. Each method's own would change its values. There is no dispersion term, spin–orbit coupling, temperature or zero-point expansion of the lattice.", "lab_check": "For modes of heavier atoms, r²SCAN passed a check against 45 measured lines in semiconductors, with none in an oxide. It found no mode for one. Its harmonic values of the rest were 2.0% off on average and 9% at worst, and its changes between defects in one host were 8% off, with the right sign in 269 of the 270 that were over 3%. HSE06 was about 2% off, and PBEsol and RPBE 3 to 4% too low. Over both H and heavier atoms, 45 isotope shifts were 4.6% off. Most of the measured lines were read in abstracts, reviews and tables, and no mode in a gap of the host's bands was among them.", "known_error": "In 95 defects in oxides, nitrides and other crystals with wide gaps, a cell of about twice this size changed local modes by 0.5% on average and 2.6% at most, but for one that relaxed otherwise. A 2×2×2 k-mesh changed those of about 120 defects by 0.2% on average and 3% at most. Harder PAW files at 950 eV changed 115 defects' modes by 0.5% on average and 7% at most. Moving every atom changed three defects' by at most 0.2%. A mode near a band's edge can count as local in one cell and not in another, and one can be missed if it's weakly localised, above all in a gap, or if it lies mostly on a displaced neighbour. Under 1,000 cm⁻¹ HSE06's values, which come from its forces, are now and then rough. ", "definitions": "A local mode here lies outside the perfect crystal's phonon bands (over 1% above their top, or in a gap and 2.5% clear of them), and has at least 30% of its kinetic energy on the light atoms and their neighbours. The defect's other atoms may have modes of their own, which are given apart, and only where they were calculated and lie over 2% above the bands. The point group is that of the atoms within about 3 Å of the defect, to 0.05 Å. Modes that it makes degenerate are given as one, at their mean, since the cell's shape and its k-points can split them, and can lower the point group too. Wavenumbers are harmonic unless they're called anharmonic, and are for each element's commonest isotope. Whether a mode shows in infrared absorption or Raman scattering isn't calculated. A light atom's force constants and own wavenumbers are with every other atom held, along its three principal axes, and aren't lines of a spectrum. Its quartiles are those of the wavenumbers among which its kinetic energy along that axis is shared once all atoms move. Inside the host's bands these are rough, since they rest mostly on the perfect crystal's force constants, and are no sharp lines. A small v is a vacancy.", "structure_in_r²SCAN": {"shape": "One N lies on a 4-fold site of O, with 3 Al at 1.82 to 1.91 Å and 1 Zr at 2.07 Å. One Zr lies on a 6-fold site of Al, with 5 O at 2.06 to 2.23 Å and 1 N at 2.07 Å. Those two atoms are 2.07 Å apart.", "point_group": "C1", "atoms_Å": {"N#1": "0.000 0.000 0.000", "Al#2": "0.769 1.470 0.758", "Al#3": "-1.631 0.129 -0.857", "Al#4": "0.766 -1.225 1.253", "Zr#5": "0.785 -1.216 -1.476"}, "largest_force_left_eV/Å": 0.008}, "electrons_in_r²SCAN": {"net_spin_μB": 1, "moments_in_the_atoms'_spheres_μB": {"Zr#5": 0.56}, "least_gap_within_one_spin_at_the_k_point_eV": 1.0, "energies_of_other_net_spins_above_it_unrelaxed_eV": {"3 μB": 5.24}}, "top_of_the_host's_phonon_bands_in_r²SCAN": "877 cm⁻¹, from the force constants of a perfect cell of 190 sites. Those lack the long-range field of the longest longitudinal optical waves, which may lie higher, or in a gap. Without that field a gap among the optical bands can also close, and a mode in it then isn't listed.", "local_modes": [{"r²SCAN_wavenumber_cm⁻¹": 918, "degeneracy": 1, "lies": "5% above the host's phonon bands, but so near them that the longest longitudinal optical waves, which the cell lacks, may reach it", "shares_of_its_kinetic_energy": {"N#1": 0.66, "Al#2": 0.07, "Al#3": 0.02}, "moves_for_a_longest_of_1": {"N#1": "-0.42 -0.56 -0.71", "Al#2": "0.10 0.17 0.13", "Al#3": "0.09 0.03 0.09", "Al#4": "0.03 0.02 0.07"}, "changes_of_bonds_with_those_moves": {"N#1–Al#2": 1.16, "N#1–Al#3": -0.78, "N#1–Al#4": 0.32, "N#1–Zr#5": -0.71}, "direction_of_N#1's_move": "45° from the c axis", "isotopes_in_r²SCAN": [{"change": "¹⁵N in place of ¹⁴N at N#1", "wavenumber_cm⁻¹": 899, "shift_cm⁻¹": -19.5}], "by_method_cm⁻¹": {"r²SCAN": 918, "HSE06": 920, "PBEsol": 901, "RPBE": 913}, "methods'_range_as_%_of_their_mean": 2.0}], "light_atoms_in_r²SCAN": [{"atom": "N#1", "neighbours_Å": {"Al#2": 1.824, "Al#3": 1.847, "Al#4": 1.913, "Zr#5": 2.068}, "principal_axes": [{"axis": "-0.44 -0.55 -0.72", "force_constant_eV/Å²": 35.5, "own_wavenumber_cm⁻¹": 831, "quartiles_cm⁻¹": [810, 920, 920]}, {"axis": "-0.70 0.70 -0.11", "force_constant_eV/Å²": 27.1, "own_wavenumber_cm⁻¹": 726, "quartiles_cm⁻¹": [680, 760, 810]}, {"axis": "-0.56 -0.46 0.69", "force_constant_eV/Å²": 15.3, "own_wavenumber_cm⁻¹": 545, "quartiles_cm⁻¹": [430, 550, 640]}]}], "bonds_by_method_Å": {"mean from N#1 to Al#2 and Al#3": {"r²SCAN": 1.835, "HSE06": 1.834, "PBEsol": 1.836, "RPBE": 1.832}}, "host_crystal": {"primitive_cell_Å": ["-4.7596 0.0000 0.0000", "2.3798 -4.1219 0.0000", "-2.3798 1.3740 4.3321"], "supercell_matrices": {"80 sites": [[-2, -2, 0], [-2, 0, 0], [0, 0, -2]]}}, "run_times": ["r²SCAN relaxation, force constants and local modes, in VASP, in the small cell (80 atoms): 1,675 s on 16 vCPUs (Intel Xeon).", "HSE06 relaxation and displacements, in VASP, in the small cell (80 atoms): 1,948 s on 32 vCPUs (AMD EPYC).", "PBEsol relaxation and displacements, in VASP, in the small cell (80 atoms): 366 s on 16 vCPUs (Intel Xeon).", "RPBE relaxation and displacements, in VASP, in the small cell (80 atoms): 465 s on 16 vCPUs (AMD EPYC).", "r²SCAN single point at another spin, in VASP, in the small cell (80 atoms): 165 s on 16 vCPUs (Intel Xeon)."]}